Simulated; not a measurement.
{"formula": "K2Zn5P4", "space_group": "Cmcm", "property": "Bader charges", "method": {"name": "r²SCAN, with Bader's analysis of the density", "program": "our DFT code", "known_error": "In our tests on over 100 crystals, our DFT code's and VASP's mean charges of an element differed by 0.01 e in the median, and by about 0.3 e at most, in perchlorates, where our DFT code's match a calculation with all the electrons."}, "notes": ["A Bader charge is not an oxidation state: in a salt it's usually smaller, and in an alloy it also counts how the atoms share the space.", "Our own script averages the atoms' charges, and gives any maximum of the density on a bond between two like atoms of a non-metal or metalloid to those atoms.", "The remaining notes are on the crystal's structure and ground state.", "The gap in r²SCAN is typically 20 to 30% too narrow, by our tests."], "structure": {"cell": {"a": 11.178, "b": 6.822, "c": 11.243}, "sites": [["K", "8e", 0.2135, 0, 0], ["Zn", "4c", 0, 0.012, 0.25], ["Zn", "8f", 0, 0.3431, 0.6065], ["Zn", "8g", 0.1461, 0.3857, 0.25], ["P", "8f", 0, 0.2807, 0.0998], ["P", "8g", 0.1565, 0.7587, 0.25]], "relaxed_in": "r²SCAN", "starting_structure": "a guess, made by putting other elements into another crystal's structure, and relaxing or resizing it with learned potentials"}, "values": {"mean_charges_e": {"K": 0.78, "Zn": 0.62, "P": -1.16}, "mean_basin_volumes_Å3": {"K": 19.3, "Zn": 14.1, "P": 26.3}}, "ground_state": {"method": "r²SCAN", "program": "our DFT code", "energy_above_hull_meV_per_atom": 0, "magnetic_order": "none"}, "run_times": {"this_property": ["Our DFT code, r²SCAN single point with Bader charges (22 atoms, 108 k-points): 18 s on 16 vCPUs (Intel Xeon)."]}}